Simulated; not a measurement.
{"property": "ideal shear strength", "host": "InP", "host_structure": "zinc-blende", "load": "shear on (1 1 1) along [1 1 -2]", "guest": "Be on 1 of 8 In sites", "cell": "In7BeP8", "series": ["The ideal strength of zinc-blende InP in shear on (1 1 1) along [1 1 -2], with a guest on 1 of 8 In sites", "The ideal strength of zinc-blende InP in shear on (1 1 1) along [1 1 -2], by its share of Be on In sites"], "definition": "The crystal's (1 1 1) planes, whose normal is z, are sheared evenly towards [1 1 -2], which is x, with its atoms and the other five stresses relaxed. The guests form an ordered, neutral superlattice, whether or not so much would dissolve. Its planes of guests can set the peak, so a random solution's strength may be quite different. The ideal strength is the first peak of the true stress against the engineering strain, along a path that keeps the cell's periodicity and the symmetry that the load leaves. It is an upper bound for a crystal with no defects, and real ones usually fail far below it.", "method": "r²SCAN, PBEsol and RPBE each relaxed the crystal and followed its own path, in VASP 6.6.1 (a patched build), in a cell of 16 atoms with 216 k-points and Gaussian smearing of 0.1 eV. All values are from plane waves to 600 eV and the PAW datasets In_d_GW, Be and P_h. Stresses were corrected for the basis's Pulay stress. An optimiser of ours relaxed whatever the load's symmetry leaves free, until what was left should change the stress by about 1% or 0.02 GPa, though a point, even the peak, can be some 6% high where the crystal is about to give way. The highest point was then nudged, within that symmetry, and relaxed again more tightly. A fall of under 2% or 0.1 GPa isn't counted as a peak. The peak is the highest calculated point, so its strain can be off by half a step, and its stress can be about 2% low. HSE06 is a single point at r²SCAN's peak, on 8 k-points. Its stress is the slope of its energy along that path, with r²SCAN's change to the finer mesh added, so it only estimates its own peak. The runs had no spin, and at the highest stress a start from parallel moments found no lower state. With no load, the cell was also relaxed from a shake, which found nothing over 0.015 eV lower. It was then relaxed with each unlike bond of the guest pulled open by 1 Å, which found nothing over 0.01 eV lower. The pure host's path, on its own usual k-mesh, was tested near its highest stress, and further back if it was unstable there. The test took the phonons by finite displacements (Phonopy), at the 16 wavevectors of a supercell of 32 atoms with 48 k-points, and long waves in every direction from the elastic constants under that stress. It misses instabilities at other wavevectors, and any that has healed by that strain. Wavevectors are in the conventional cell's reciprocal vectors. Gaps are those on the k-mesh. There is no spin–orbit coupling, zero-point motion or temperature.", "known_errors": "Values of this sort haven't been checked against measurements. In a sample of cases, a finer k-mesh with less smearing moved most peaks by under 1%, but several metals' by up to 7%. Where a curve pauses, the mesh can also decide whether that pause counts as the first peak, and so change the value severalfold. Single points in a second code, our DFT code, on the same structures gave most peak stresses within 2%, and all over 1 GPa within 6%. Where PBEsol's peak was estimated in the same way as HSE06's, as a test, it missed that functional's own by 1% at the median, but by over 10% in a few cases. With free carriers the first slope is less certain than the peak. On the finer mesh with less smearing it rose by 6% with B in Si, though it didn't move with Si in AlN.", "peak_stress_GPa": {"r2SCAN": 4.94, "PBEsol": 4.17, "RPBE": 4.55, "HSE06": 5.39}, "agreement": "The methods span 1.22 GPa, or 26% of their mean size.", "strain_at_the_peak_percent": {"r2SCAN": 39.4, "PBEsol": 35.0, "RPBE": 38.5}, "how_the_path_ends": {"r2SCAN": "The stress falls steeply or the crystal gives way between the peak and a strain of 40.2%.", "PBEsol": "The stress passes through a smooth peak.", "RPBE": "The stress falls steeply or the crystal gives way between the peak and a strain of 39.4%."}, "earlier_instability": "Whether a distortion that the path forbids sets in earlier wasn't tested. In r²SCAN, in the pure host, no tested phonon or long wave is clearly unstable at a strain of 31.5%, where the stress is 96% of its highest.", "pure_host_peak_stress_on_the_same_k_points_GPa": {"r2SCAN": 4.76, "PBEsol": 3.98, "RPBE": 4.41}, "change_from_the_pure_host_percent": {"r2SCAN": 3.9, "PBEsol": 4.8, "RPBE": 3.2}, "agreement_on_the_change": "The methods agree on the sign. They span 1.6 percentage points, or 40% of their mean size.", "unstrained_crystal": {"space_group": "F-43m (216)", "conventional_cell_to_which_the_indices_refer_as_a_mean_over_the_supercell": {"r2SCAN": {"a_ang": 5.789}, "PBEsol": {"a_ang": 5.757}, "RPBE": {"a_ang": 5.889}}, "volume_that_the_guest_adds_good_to_about_1_r2SCAN_ang3": -24.1, "structure_r2SCAN": {"cell_ang": [[-2.363, 4.093, 6.685], [-2.363, -4.093, 6.685], [4.727, 0.0, 6.685]], "atoms_ang": ["P 0.000 0.000 2.281", "In 2.312 0.000 3.379", "P 2.576 0.000 5.924", "In -1.156 -2.002 3.379", "P -1.288 -2.231 5.924", "In 1.156 -2.002 6.648", "P 1.189 -2.059 9.186", "In -1.156 2.002 3.379", "P -1.288 2.231 5.924", "In 1.156 2.002 6.648", "P 1.189 2.059 9.186", "In -2.312 0.000 6.648", "P -2.378 0.000 9.186", "In 0.000 0.000 10.027", "P 0.000 0.000 12.549", "Be 0.000 0.000 0.000"]}}, "path_r2SCAN": {"columns": ["strain_percent", "stress_GPa", "energy_meV_per_atom", "volume_change_percent", "strain_along_z_percent", "the_Be–P_bond_that_stretches_most_ang", "gap_eV"], "rows": ["0.0 | 0.0 | 0.0 | 0.0 | 0.0 | 2.281 | 0.0", "1.4 | 0.32 | 0.3 | 0.0 | 0.0 | 2.282 | 0.0", "3.5 | 0.78 | 2.1 | 0.0 | -0.1 | 2.283 | 0.0", "7.0 | 1.5 | 8.2 | -0.1 | -0.1 | 2.287 | 0.0", "10.5 | 2.16 | 18.1 | -0.3 | -0.2 | 2.292 | 0.0", "14.0 | 2.76 | 31.6 | -0.6 | -0.3 | 2.3 | 0.0", "17.5 | 3.26 | 48.1 | -0.9 | -0.5 | 2.311 | 0.0", "21.0 | 3.69 | 67.3 | -1.4 | -0.6 | 2.325 | 0.0", "24.5 | 4.04 | 88.8 | -1.9 | -0.8 | 2.341 | 0.0", "28.0 | 4.34 | 112.2 | -2.5 | -1.0 | 2.359 | 0.0", "31.5 | 4.58 | 137.1 | -3.2 | -1.3 | 2.38 | 0.0", "35.0 | 4.78 | 163.0 | -3.9 | -1.6 | 2.405 | 0.0", "38.5 | 4.92 | 189.8 | -4.7 | -1.8 | 2.488 | 0.0", "39.4 | 4.94 | 196.6 | -4.9 | -1.9 | 2.513 | 0.0"]}, "path_PBEsol_strain_percent_and_stress_GPa": "0.0 0.0; 1.4 0.3; 3.5 0.73; 7.0 1.41; 10.5 2.03; 14.0 2.57; 17.5 3.03; 21.0 3.4; 24.5 3.69; 28.0 3.91; 31.5 4.08; 35.0 4.17; 38.5 4.13; 42.0 3.92", "path_RPBE_strain_percent_and_stress_GPa": "0.0 0.0; 1.4 0.3; 3.5 0.72; 7.0 1.4; 10.5 2.02; 14.0 2.58; 17.5 3.06; 21.0 3.47; 24.5 3.8; 28.0 4.07; 31.5 4.27; 35.0 4.45; 38.5 4.55", "at_the_highest_stress_r2SCAN": {"space_group": "Cm (8)", "stresses_xx_yy_zz_yz_xz_xy_GPa_tension_positive": [0.01, -0.01, -0.02, 0.0, 4.94, 0.0], "bonds_in_the_cell_with_their_lengths_unstrained_and_here_ang": ["1 Be–P: 2.28 to 2.51", "1 Be–P: 2.28 to 2.38", "2 In–P: 2.56 to 2.66", "4 In–P: 2.54 to 2.63", "1 In–P: 2.52 to 2.59", "1 In–P: 2.54 to 2.61", "1 In–P: 2.52 to 2.58", "6 more sets", "2 In–P: 2.54 to 2.52", "2 In–P: 2.56 to 2.53", "2 Be–P: 2.28 to 2.20"], "structure": {"cell_ang": [[0.463, 4.322, 6.56], [0.463, -4.322, 6.56], [6.972, 0.0, 6.56]], "atoms_ang": ["P 1.028 0.000 2.233", "In 3.435 0.000 3.367", "P 4.673 0.000 5.718", "In 0.256 -2.122 3.384", "P 1.116 -2.351 5.840", "In 3.609 -2.136 6.576", "P 4.800 -2.189 8.925", "In 0.256 2.122 3.384", "P 1.116 2.351 5.840", "In 3.609 2.136 6.576", "P 4.800 2.189 8.925", "In 0.406 0.000 6.621", "P 1.520 0.000 8.978", "In 3.958 0.000 9.842", "P 4.960 0.000 12.225", "Be -0.056 0.000 -0.034"]}}, "gaps_there_on_HSE06's_mesh_eV": {"HSE06": 0.0, "r2SCAN": 0.0}, "run_times": ["r²SCAN relaxation of the crystal, in VASP, 2 runs (2 atoms): 41 to 186 s each on 16 vCPUs (AMD EPYC, Intel Xeon).", "r²SCAN relaxations of the crystal with its guest, in VASP (16 atoms): 1,027 s on 32 vCPUs (Intel Xeon).", "r²SCAN relaxation of the crystal, in VASP (16 atoms): 4,537 s on 32 vCPUs (Intel Xeon).", "r²SCAN relaxations along the path, in VASP, 10 runs (16 atoms): 1,168 to 4,881 s each on 32 vCPUs (AMD EPYC, Intel Xeon).", "r²SCAN relaxations along the path, in VASP, 7 runs (2 atoms): 278 to 1,731 s each on 16 vCPUs (AMD EPYC, Intel Xeon).", "r²SCAN phonons and stiffness of the unstrained crystal, in VASP (32 atoms): 2,566 s on 32 vCPUs (AMD EPYC).", "r²SCAN phonons and stiffness of the strained crystal, in VASP (32 atoms): 9,819 s on 32 vCPUs (Intel Xeon).", "r²SCAN single point at the peak, and a trial of moments, in VASP (16 atoms): 1,205 s on 32 vCPUs (AMD EPYC).", "HSE06 single point at the peak, in VASP (16 atoms): 1,516 s on 32 vCPUs (Intel Xeon).", "r²SCAN single point at the peak, in VASP (16 atoms): 52 s on 32 vCPUs (AMD EPYC).", "PBEsol relaxation of the crystal, in VASP (16 atoms): 196 s on 32 vCPUs (AMD EPYC).", "PBEsol relaxations along the path, in VASP, 4 runs (16 atoms): 959 to 1,451 s each on 32 vCPUs (AMD EPYC, Intel Xeon).", "PBEsol relaxation of the crystal, in VASP (2 atoms): 33 s on 16 vCPUs (AMD EPYC).", "PBEsol relaxations along the path, in VASP (2 atoms): 707 s on 16 vCPUs (AMD EPYC).", "RPBE relaxation of the crystal, in VASP (16 atoms): 307 s on 32 vCPUs (AMD EPYC).", "RPBE relaxations along the path, in VASP, 7 runs (16 atoms): 557 to 3,642 s each on 32 vCPUs (AMD EPYC, Intel Xeon).", "RPBE relaxation of the crystal, in VASP (2 atoms): 25 s on 16 vCPUs (Intel Xeon).", "RPBE relaxations along the path, in VASP (2 atoms): 771 s on 16 vCPUs (AMD EPYC)."]}